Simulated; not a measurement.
{"series": "Thermal ALD from Ru(dmbd)(CO)3 and H2O", "what_changes": "the film or its face", "about": "These values are gathered from the members' own records, and the series may have further members that aren't given here. A pair of members is compared in the methods that have both. The methods disagree on it if two put it in opposite orders, each by more than any stated margin, and it's otherwise too close to tell if one is within that margin. Signs are counted likewise. A percentage is null where the mean size is within the margin. Agreement between methods doesn't show that they're right.", "quantities": [{"quantity": "the lowest temperature at which the film grows, limited or not, in K", "methods_and_checks": ["Our own mean-field simulations of thermal ALD on one face of the film, every 25 °C from 50 to 650 °C, with rate constants from plane-wave DFT: rev-vdW-DF2's structures and vibrations, and each functional's single points. Doses are 10 Pa of the precursor for 2 s and 100 Pa of each co-reactant for 10 s. optB88-vdW is close kin to rev-vdW-DF2, and RPBE has no dispersion, which can give a molecule a false barrier to landing. The model has only the film's own surface and buries free carbon only where a quantity says so, so it can miss the decomposition that ends a real window. It assumes that by-products never return, so that an uphill cycle can run, that a dose of Si or B limits itself, and that just one layer of a compound film can react in a cycle, and mixes freely. It also assumes that H and a co-reactant's own species don't crowd the precursor's, though in DFT's layers they do. Many windows rest on that, so a note gives rev-vdW-DF2's value with shared crowding where it differs. Each cycle has its own list of steps, whose choice can change a carbon-bearing precursor's growth hundreds of times, and decide whether there is any. A full layer can jam, since a step's products need their whole size in it, which can give a false lack of growth. Growth can be very sensitive to those sizes: making one residue 7% smaller cut one cycle's a hundredfold, and giving fragments that differ only in H their own sizes, in place of one, moved some onsets by over 200 K, in several functionals alike. Growth counts as the film's where it's near its composition, the precursor doesn't go on depositing with its residues, and no one foreign solid stays favoured, with over one atom a nm² of its foreign elements on the face, through all the doses (in unlimited growth, the precursor's) of the last cycle, or of most of the last ones where they swing. One usually is after some dose, so a real film may be impure. Growth doesn't count as self-limited where a longer dose of the precursor, or of a co-reactant with Al or Zn, was found to raise the deposit steeply, to several layers. All four functionals put every checked deposition from a halide, a carbonyl or RuO4 too far uphill, by about half of its enthalpy's mean size, so a lack of growth, or etching, may be false even where they agree. This model missed our pass mark against published processes (70% of each outcome right, and temperatures within 50 K, better than guessing their median and 75% in order). So did an earlier version, whose cases guided its changes. It ran at its own doses, on flat faces, and is fitted to no case, but wasn't built blind to any. Growth counted, self-limited or not, at any temperature that the paper tried, unless one foreign solid stayed favoured. The figures are rev-vdW-DF2's. Its new cases are too few for a pass. Of 6 processes that grew the metal, it grew it in 3, but all of those are just old cases with one more dose. In 6 that grew an oxide or a nitride, it grew no metal, but nothing else either. For 7 precursors, its temperatures of decomposition were a mean 219 K from the published ones (42% of the absolute temperature; +162 K with its sign), or 120 K (23%; +40 K) if their carbon can become graphite, against 85 K for guessing their median. Many of the published ones are only upper bounds, and one is disputed. On the old cases, which are no test of the changes, it grew the metal in 19 of the 24 that did (RPBE in 4, and rev-vdW-DF2 in 2 if every adsorbate crowds every other), and wrongly in 3 of the 11 that didn't. It was off by 78 K (16%; +58 K) in 18 lowest reported temperatures of growth, against 47 K for guessing, and by 267 K (50%; +255 K) in 8 of decomposition, or 126 K (24%; +37 K) with graphite, against 86 K. Temperatures outside 50 to 650 °C count as those ends, and without graphite 9 of the 15 precursors didn't decompose below 650 °C. Most of the processes that grew the metal burn the ligands of Ru, Rh or Ir, and none confirms the model's growth from a chloride, or of a silicide or an aluminide. The model also missed our pass mark on published processes for Co, Cu, Ni, Pt, W and four nitrides, with no silicide or aluminide among them. They were listed beforehand, but the model was then changed after runs on closely related cycles, and a few weren't calculated. In rev-vdW-DF2 it grew the metal in 13 of 15 that did (7 if every adsorbate crowds every other, and 4 in RPBE), though two of those were only a Cu precursor's own decomposition. The count stayed at 13 until more of nitrogen's steps were added, which made it 14, but that came after these results had been seen, so the gain is no test. It grew the metal in just 2 of 12 more that had been set aside as poorer tests. It grew a conducting nitride in 2 of 10 that did, and only from 450 °C. Of 28 that gave an oxide, another nitride or nothing, it wrongly grew the conductor in 11 (4 with that crowding), and nothing in 14. With O₂ or O₃ as the only co-reactant, all 12 processes of Co, Cu, Ni and W really gave oxides, but it gave the metal in 7. It was off by a mean 122 K (23% of the absolute temperature; +89 K with its sign) in 11 lowest reported temperatures of growth, most of all on the nitrides, against 79 K for guessing their median. In 11 temperatures of decomposition, many only bounds and none on Cu or Ni, it was off by 264 K (51%; +264 K), or 135 K (26%; +84 K) with graphite, against 66 K. Those figures count as 650 °C the 2 that didn't grow below that, and the 7 that didn't decompose (1 with graphite)."], "members": [{"member": "Ru(0001)", "note": "With shared crowding, none. The cycles already deposit from 523 K in rev-vdW-DF2 (solid C), 548 K in r²SCAN+rVV10 (solid C), 523 K in optB88-vdW (solid C) and 598 K in RPBE (solid C), and only the favouring of that solid keeps this from counting. How much of it would form wasn't calculated. At 350 °C rev-vdW-DF2 favours solid C after Ru(dmbd)(CO)3, by 0.98 eV an atom; and RuO2 after H2O, by 0.19 eV an atom. The model keeps such atoms on top, for another dose to remove, so a real film may be less pure, or that solid. The precursor's carbon has no sink in the model's main runs, so any that stays shuts the face, and limits the growth by assumption. A lack of deposition by the precursor alone, or a window's upper end, is therefore no sign that it's stable. In the other limit, if its carbon can also become graphite with no barrier, which may be too easy, the precursor alone first goes on depositing at 275 °C in rev-vdW-DF2. Only bare C atoms and chains become graphite, so any other fragments can jam the face, and delay that by over 100 K.", "rev-vdW-DF2": 573.0, "r²SCAN+rVV10": 598.0, "optB88-vdW": 573.0, "RPBE": 648.0}, {"member": "Ru(10-11)", "note": "With shared crowding, none. The cycles already deposit from 498 K in rev-vdW-DF2 (solid C) and 523 K in r²SCAN+rVV10 (solid C), and only the favouring of that solid keeps this from counting. How much of it would form wasn't calculated. At 350 °C rev-vdW-DF2 favours solid C after Ru(dmbd)(CO)3, by 0.75 eV an atom; and RuO2 after H2O, by 0.14 eV an atom. The model keeps such atoms on top, for another dose to remove, so a real film may be less pure, or that solid. As the precursor lands, a ligand already lets go of much of its hold on the metal, so its binding includes that, and its first barriers aren't those of the whole molecule. Whether a search finds such a form is partly chance, and can make similar precursors' binding differ by over 2 eV. The precursor's carbon has no sink in the model's main runs, so any that stays shuts the face, and limits the growth by assumption. A lack of deposition by the precursor alone, or a window's upper end, is therefore no sign that it's stable. In the other limit, if its carbon can also become graphite with no barrier, which may be too easy, the precursor alone first goes on depositing at 275 °C in rev-vdW-DF2. Only bare C atoms and chains become graphite, so any other fragments can jam the face, and delay that by over 100 K.", "rev-vdW-DF2": 548.0, "r²SCAN+rVV10": 548.0, "optB88-vdW": 523.0, "RPBE": 623.0}, {"member": "Ru(10-15)", "note": "With shared crowding, 648 K. At 300 °C rev-vdW-DF2 favours solid C after Ru(dmbd)(CO)3, by 0.77 eV an atom; and RuO2 after H2O, by 0.13 eV an atom. The model keeps such atoms on top, for another dose to remove, so a real film may be less pure, or that solid. In the model all sites are alike, and each fragment and top has the best place that was found, so on this face every site can act as the step's edge, and the terraces have no paths of their own. As the precursor lands, a ligand already lets go of much of its hold on the metal, so its binding includes that, and its first barriers aren't those of the whole molecule. Whether a search finds such a form is partly chance, and can make similar precursors' binding differ by over 2 eV. The precursor's carbon has no sink in the model's main runs, so any that stays shuts the face, and limits the growth by assumption. A lack of deposition by the precursor alone, or a window's upper end, is therefore no sign that it's stable. In the other limit, if its carbon can also become graphite with no barrier, which may be too easy, the precursor alone first goes on depositing at 200 °C in rev-vdW-DF2. Only bare C atoms and chains become graphite, so any other fragments can jam the face, and delay that by over 100 K.", "rev-vdW-DF2": 473.0, "r²SCAN+rVV10": 498.0, "optB88-vdW": 473.0, "RPBE": 573.0}], "agreement": {"margin": 25.0, "all methods but RPBE": {"on_each_member's_sign": {"agree": 3, "disagree": 0}, "on_each_pair's_order": {"agree": 2, "disagree": 0, "too_close_to_tell": 1}}, "all methods": {"on_each_member's_sign": {"agree": 3, "disagree": 0}, "on_each_pair's_order": {"agree": 2, "disagree": 0, "too_close_to_tell": 1}}, "r²SCAN+rVV10 against rev-vdW-DF2": {"on_each_member's_sign": {"agree": 3, "disagree": 0}, "on_each_pair's_order": {"agree": 2, "disagree": 0, "too_close_to_tell": 1}, "mean_difference": 16.7, "mean_absolute_difference_as_percent_of_the_mean_size": 3.1, "mean_absolute_difference_in_changes_between_members_as_percent_of_their_mean_size": 25.0}, "optB88-vdW against rev-vdW-DF2": {"on_each_member's_sign": {"agree": 3, "disagree": 0}, "on_each_pair's_order": {"agree": 2, "disagree": 0, "too_close_to_tell": 1}, "mean_difference": -8.33, "mean_absolute_difference_as_percent_of_the_mean_size": 1.6, "mean_absolute_difference_in_changes_between_members_as_percent_of_their_mean_size": 25.0}, "RPBE against rev-vdW-DF2": {"on_each_member's_sign": {"agree": 3, "disagree": 0}, "on_each_pair's_order": {"agree": 2, "disagree": 0, "too_close_to_tell": 1}, "mean_difference": 83.3, "mean_absolute_difference_as_percent_of_the_mean_size": 15.7, "mean_absolute_difference_in_changes_between_members_as_percent_of_their_mean_size": 25.0}}}, {"quantity": "the lowest temperature at which one dose of the precursor by itself leaves a C atom a nm² in broken ligands, in K", "methods_and_checks": ["Our own mean-field simulations of thermal ALD on one face of the film, every 25 °C from 50 to 650 °C, with rate constants from plane-wave DFT: rev-vdW-DF2's structures and vibrations, and each functional's single points. Doses are 10 Pa of the precursor for 2 s and 100 Pa of each co-reactant for 10 s. optB88-vdW is close kin to rev-vdW-DF2, and RPBE has no dispersion, which can give a molecule a false barrier to landing. The model has only the film's own surface and buries free carbon only where a quantity says so, so it can miss the decomposition that ends a real window. It assumes that by-products never return, so that an uphill cycle can run, that a dose of Si or B limits itself, and that just one layer of a compound film can react in a cycle, and mixes freely. It also assumes that H and a co-reactant's own species don't crowd the precursor's, though in DFT's layers they do. Many windows rest on that, so a note gives rev-vdW-DF2's value with shared crowding where it differs. Each cycle has its own list of steps, whose choice can change a carbon-bearing precursor's growth hundreds of times, and decide whether there is any. A full layer can jam, since a step's products need their whole size in it, which can give a false lack of growth. Growth can be very sensitive to those sizes: making one residue 7% smaller cut one cycle's a hundredfold, and giving fragments that differ only in H their own sizes, in place of one, moved some onsets by over 200 K, in several functionals alike. Growth counts as the film's where it's near its composition, the precursor doesn't go on depositing with its residues, and no one foreign solid stays favoured, with over one atom a nm² of its foreign elements on the face, through all the doses (in unlimited growth, the precursor's) of the last cycle, or of most of the last ones where they swing. One usually is after some dose, so a real film may be impure. Growth doesn't count as self-limited where a longer dose of the precursor, or of a co-reactant with Al or Zn, was found to raise the deposit steeply, to several layers. All four functionals put every checked deposition from a halide, a carbonyl or RuO4 too far uphill, by about half of its enthalpy's mean size, so a lack of growth, or etching, may be false even where they agree. This model missed our pass mark against published processes (70% of each outcome right, and temperatures within 50 K, better than guessing their median and 75% in order). So did an earlier version, whose cases guided its changes. It ran at its own doses, on flat faces, and is fitted to no case, but wasn't built blind to any. Growth counted, self-limited or not, at any temperature that the paper tried, unless one foreign solid stayed favoured. The figures are rev-vdW-DF2's. Its new cases are too few for a pass. Of 6 processes that grew the metal, it grew it in 3, but all of those are just old cases with one more dose. In 6 that grew an oxide or a nitride, it grew no metal, but nothing else either. For 7 precursors, its temperatures of decomposition were a mean 219 K from the published ones (42% of the absolute temperature; +162 K with its sign), or 120 K (23%; +40 K) if their carbon can become graphite, against 85 K for guessing their median. Many of the published ones are only upper bounds, and one is disputed. On the old cases, which are no test of the changes, it grew the metal in 19 of the 24 that did (RPBE in 4, and rev-vdW-DF2 in 2 if every adsorbate crowds every other), and wrongly in 3 of the 11 that didn't. It was off by 78 K (16%; +58 K) in 18 lowest reported temperatures of growth, against 47 K for guessing, and by 267 K (50%; +255 K) in 8 of decomposition, or 126 K (24%; +37 K) with graphite, against 86 K. Temperatures outside 50 to 650 °C count as those ends, and without graphite 9 of the 15 precursors didn't decompose below 650 °C. Most of the processes that grew the metal burn the ligands of Ru, Rh or Ir, and none confirms the model's growth from a chloride, or of a silicide or an aluminide. The model also missed our pass mark on published processes for Co, Cu, Ni, Pt, W and four nitrides, with no silicide or aluminide among them. They were listed beforehand, but the model was then changed after runs on closely related cycles, and a few weren't calculated. In rev-vdW-DF2 it grew the metal in 13 of 15 that did (7 if every adsorbate crowds every other, and 4 in RPBE), though two of those were only a Cu precursor's own decomposition. The count stayed at 13 until more of nitrogen's steps were added, which made it 14, but that came after these results had been seen, so the gain is no test. It grew the metal in just 2 of 12 more that had been set aside as poorer tests. It grew a conducting nitride in 2 of 10 that did, and only from 450 °C. Of 28 that gave an oxide, another nitride or nothing, it wrongly grew the conductor in 11 (4 with that crowding), and nothing in 14. With O₂ or O₃ as the only co-reactant, all 12 processes of Co, Cu, Ni and W really gave oxides, but it gave the metal in 7. It was off by a mean 122 K (23% of the absolute temperature; +89 K with its sign) in 11 lowest reported temperatures of growth, most of all on the nitrides, against 79 K for guessing their median. In 11 temperatures of decomposition, many only bounds and none on Cu or Ni, it was off by 264 K (51%; +264 K), or 135 K (26%; +84 K) with graphite, against 66 K. Those figures count as 650 °C the 2 that didn't grow below that, and the 7 that didn't decompose (1 with graphite)."], "members": [{"member": "Ru(0001)", "note": "Perhaps lower in rev-vdW-DF2, r²SCAN+rVV10, optB88-vdW and RPBE. The precursor's carbon has no sink in the model's main runs, so any that stays shuts the face, and limits the growth by assumption. A lack of deposition by the precursor alone, or a window's upper end, is therefore no sign that it's stable. In the other limit, if its carbon can also become graphite with no barrier, which may be too easy, the precursor alone first goes on depositing at 275 °C in rev-vdW-DF2. Only bare C atoms and chains become graphite, so any other fragments can jam the face, and delay that by over 100 K.", "rev-vdW-DF2": 323.0, "r²SCAN+rVV10": 323.0, "optB88-vdW": 323.0, "RPBE": 323.0}, {"member": "Ru(10-11)", "note": "Perhaps lower in rev-vdW-DF2, r²SCAN+rVV10, optB88-vdW and RPBE. As the precursor lands, a ligand already lets go of much of its hold on the metal, so its binding includes that, and its first barriers aren't those of the whole molecule. Whether a search finds such a form is partly chance, and can make similar precursors' binding differ by over 2 eV. The precursor's carbon has no sink in the model's main runs, so any that stays shuts the face, and limits the growth by assumption. A lack of deposition by the precursor alone, or a window's upper end, is therefore no sign that it's stable. In the other limit, if its carbon can also become graphite with no barrier, which may be too easy, the precursor alone first goes on depositing at 275 °C in rev-vdW-DF2. Only bare C atoms and chains become graphite, so any other fragments can jam the face, and delay that by over 100 K.", "rev-vdW-DF2": 323.0, "r²SCAN+rVV10": 323.0, "optB88-vdW": 323.0, "RPBE": 323.0}, {"member": "Ru(10-15)", "note": "Perhaps lower in rev-vdW-DF2, r²SCAN+rVV10, optB88-vdW and RPBE. In the model all sites are alike, and each fragment and top has the best place that was found, so on this face every site can act as the step's edge, and the terraces have no paths of their own. As the precursor lands, a ligand already lets go of much of its hold on the metal, so its binding includes that, and its first barriers aren't those of the whole molecule. Whether a search finds such a form is partly chance, and can make similar precursors' binding differ by over 2 eV. The precursor's carbon has no sink in the model's main runs, so any that stays shuts the face, and limits the growth by assumption. A lack of deposition by the precursor alone, or a window's upper end, is therefore no sign that it's stable. In the other limit, if its carbon can also become graphite with no barrier, which may be too easy, the precursor alone first goes on depositing at 200 °C in rev-vdW-DF2. Only bare C atoms and chains become graphite, so any other fragments can jam the face, and delay that by over 100 K.", "rev-vdW-DF2": 323.0, "r²SCAN+rVV10": 323.0, "optB88-vdW": 323.0, "RPBE": 323.0}], "agreement": {"margin": 25.0, "all methods but RPBE": {"on_each_member's_sign": {"agree": 3, "disagree": 0}, "on_each_pair's_order": {"agree": 0, "disagree": 0, "too_close_to_tell": 3}}, "all methods": {"on_each_member's_sign": {"agree": 3, "disagree": 0}, "on_each_pair's_order": {"agree": 0, "disagree": 0, "too_close_to_tell": 3}}, "r²SCAN+rVV10 against rev-vdW-DF2": {"on_each_member's_sign": {"agree": 3, "disagree": 0}, "on_each_pair's_order": {"agree": 0, "disagree": 0, "too_close_to_tell": 3}, "mean_difference": 0.0, "mean_absolute_difference_as_percent_of_the_mean_size": 0.0, "mean_absolute_difference_in_changes_between_members_as_percent_of_their_mean_size": null}, "optB88-vdW against rev-vdW-DF2": {"on_each_member's_sign": {"agree": 3, "disagree": 0}, "on_each_pair's_order": {"agree": 0, "disagree": 0, "too_close_to_tell": 3}, "mean_difference": 0.0, "mean_absolute_difference_as_percent_of_the_mean_size": 0.0, "mean_absolute_difference_in_changes_between_members_as_percent_of_their_mean_size": null}, "RPBE against rev-vdW-DF2": {"on_each_member's_sign": {"agree": 3, "disagree": 0}, "on_each_pair's_order": {"agree": 0, "disagree": 0, "too_close_to_tell": 3}, "mean_difference": 0.0, "mean_absolute_difference_as_percent_of_the_mean_size": 0.0, "mean_absolute_difference_in_changes_between_members_as_percent_of_their_mean_size": null}}}, {"quantity": "the lowest temperature at which the precursor by itself goes on depositing if its carbon can also become graphite with no barrier, in K", "methods_and_checks": ["Our own mean-field simulations of thermal ALD on one face of the film, every 25 °C from 50 to 650 °C, with rate constants from plane-wave DFT: rev-vdW-DF2's structures and vibrations, and each functional's single points. Doses are 10 Pa of the precursor for 2 s and 100 Pa of each co-reactant for 10 s. optB88-vdW is close kin to rev-vdW-DF2, and RPBE has no dispersion, which can give a molecule a false barrier to landing. The model has only the film's own surface and buries free carbon only where a quantity says so, so it can miss the decomposition that ends a real window. It assumes that by-products never return, so that an uphill cycle can run, that a dose of Si or B limits itself, and that just one layer of a compound film can react in a cycle, and mixes freely. It also assumes that H and a co-reactant's own species don't crowd the precursor's, though in DFT's layers they do. Many windows rest on that, so a note gives rev-vdW-DF2's value with shared crowding where it differs. Each cycle has its own list of steps, whose choice can change a carbon-bearing precursor's growth hundreds of times, and decide whether there is any. A full layer can jam, since a step's products need their whole size in it, which can give a false lack of growth. Growth can be very sensitive to those sizes: making one residue 7% smaller cut one cycle's a hundredfold, and giving fragments that differ only in H their own sizes, in place of one, moved some onsets by over 200 K, in several functionals alike. Growth counts as the film's where it's near its composition, the precursor doesn't go on depositing with its residues, and no one foreign solid stays favoured, with over one atom a nm² of its foreign elements on the face, through all the doses (in unlimited growth, the precursor's) of the last cycle, or of most of the last ones where they swing. One usually is after some dose, so a real film may be impure. Growth doesn't count as self-limited where a longer dose of the precursor, or of a co-reactant with Al or Zn, was found to raise the deposit steeply, to several layers. All four functionals put every checked deposition from a halide, a carbonyl or RuO4 too far uphill, by about half of its enthalpy's mean size, so a lack of growth, or etching, may be false even where they agree. This model missed our pass mark against published processes (70% of each outcome right, and temperatures within 50 K, better than guessing their median and 75% in order). So did an earlier version, whose cases guided its changes. It ran at its own doses, on flat faces, and is fitted to no case, but wasn't built blind to any. Growth counted, self-limited or not, at any temperature that the paper tried, unless one foreign solid stayed favoured. The figures are rev-vdW-DF2's. Its new cases are too few for a pass. Of 6 processes that grew the metal, it grew it in 3, but all of those are just old cases with one more dose. In 6 that grew an oxide or a nitride, it grew no metal, but nothing else either. For 7 precursors, its temperatures of decomposition were a mean 219 K from the published ones (42% of the absolute temperature; +162 K with its sign), or 120 K (23%; +40 K) if their carbon can become graphite, against 85 K for guessing their median. Many of the published ones are only upper bounds, and one is disputed. On the old cases, which are no test of the changes, it grew the metal in 19 of the 24 that did (RPBE in 4, and rev-vdW-DF2 in 2 if every adsorbate crowds every other), and wrongly in 3 of the 11 that didn't. It was off by 78 K (16%; +58 K) in 18 lowest reported temperatures of growth, against 47 K for guessing, and by 267 K (50%; +255 K) in 8 of decomposition, or 126 K (24%; +37 K) with graphite, against 86 K. Temperatures outside 50 to 650 °C count as those ends, and without graphite 9 of the 15 precursors didn't decompose below 650 °C. Most of the processes that grew the metal burn the ligands of Ru, Rh or Ir, and none confirms the model's growth from a chloride, or of a silicide or an aluminide. The model also missed our pass mark on published processes for Co, Cu, Ni, Pt, W and four nitrides, with no silicide or aluminide among them. They were listed beforehand, but the model was then changed after runs on closely related cycles, and a few weren't calculated. In rev-vdW-DF2 it grew the metal in 13 of 15 that did (7 if every adsorbate crowds every other, and 4 in RPBE), though two of those were only a Cu precursor's own decomposition. The count stayed at 13 until more of nitrogen's steps were added, which made it 14, but that came after these results had been seen, so the gain is no test. It grew the metal in just 2 of 12 more that had been set aside as poorer tests. It grew a conducting nitride in 2 of 10 that did, and only from 450 °C. Of 28 that gave an oxide, another nitride or nothing, it wrongly grew the conductor in 11 (4 with that crowding), and nothing in 14. With O₂ or O₃ as the only co-reactant, all 12 processes of Co, Cu, Ni and W really gave oxides, but it gave the metal in 7. It was off by a mean 122 K (23% of the absolute temperature; +89 K with its sign) in 11 lowest reported temperatures of growth, most of all on the nitrides, against 79 K for guessing their median. In 11 temperatures of decomposition, many only bounds and none on Cu or Ni, it was off by 264 K (51%; +264 K), or 135 K (26%; +84 K) with graphite, against 66 K. Those figures count as 650 °C the 2 that didn't grow below that, and the 7 that didn't decompose (1 with graphite)."], "members": [{"member": "Ru(0001)", "note": "With shared crowding, 573 K. The precursor's carbon has no sink in the model's main runs, so any that stays shuts the face, and limits the growth by assumption. A lack of deposition by the precursor alone, or a window's upper end, is therefore no sign that it's stable. In the other limit, if its carbon can also become graphite with no barrier, which may be too easy, the precursor alone first goes on depositing at 275 °C in rev-vdW-DF2. Only bare C atoms and chains become graphite, so any other fragments can jam the face, and delay that by over 100 K.", "rev-vdW-DF2": 548.0, "r²SCAN+rVV10": 548.0, "optB88-vdW": 548.0, "RPBE": 473.0}, {"member": "Ru(10-11)", "note": "As the precursor lands, a ligand already lets go of much of its hold on the metal, so its binding includes that, and its first barriers aren't those of the whole molecule. Whether a search finds such a form is partly chance, and can make similar precursors' binding differ by over 2 eV. The precursor's carbon has no sink in the model's main runs, so any that stays shuts the face, and limits the growth by assumption. A lack of deposition by the precursor alone, or a window's upper end, is therefore no sign that it's stable. In the other limit, if its carbon can also become graphite with no barrier, which may be too easy, the precursor alone first goes on depositing at 275 °C in rev-vdW-DF2. Only bare C atoms and chains become graphite, so any other fragments can jam the face, and delay that by over 100 K.", "rev-vdW-DF2": 548.0, "r²SCAN+rVV10": 548.0, "optB88-vdW": 573.0, "RPBE": 473.0}, {"member": "Ru(10-15)", "note": "With shared crowding, 448 K. In the model all sites are alike, and each fragment and top has the best place that was found, so on this face every site can act as the step's edge, and the terraces have no paths of their own. As the precursor lands, a ligand already lets go of much of its hold on the metal, so its binding includes that, and its first barriers aren't those of the whole molecule. Whether a search finds such a form is partly chance, and can make similar precursors' binding differ by over 2 eV. The precursor's carbon has no sink in the model's main runs, so any that stays shuts the face, and limits the growth by assumption. A lack of deposition by the precursor alone, or a window's upper end, is therefore no sign that it's stable. In the other limit, if its carbon can also become graphite with no barrier, which may be too easy, the precursor alone first goes on depositing at 200 °C in rev-vdW-DF2. Only bare C atoms and chains become graphite, so any other fragments can jam the face, and delay that by over 100 K.", "rev-vdW-DF2": 473.0, "r²SCAN+rVV10": 498.0, "optB88-vdW": 473.0, "RPBE": 473.0}], "agreement": {"margin": 25.0, "all methods but RPBE": {"on_each_member's_sign": {"agree": 3, "disagree": 0}, "on_each_pair's_order": {"agree": 2, "disagree": 0, "too_close_to_tell": 1}}, "all methods": {"on_each_member's_sign": {"agree": 3, "disagree": 0}, "on_each_pair's_order": {"agree": 0, "disagree": 0, "too_close_to_tell": 3}}, "r²SCAN+rVV10 against rev-vdW-DF2": {"on_each_member's_sign": {"agree": 3, "disagree": 0}, "on_each_pair's_order": {"agree": 2, "disagree": 0, "too_close_to_tell": 1}, "mean_difference": 8.33, "mean_absolute_difference_as_percent_of_the_mean_size": 1.6, "mean_absolute_difference_in_changes_between_members_as_percent_of_their_mean_size": 33.3}, "optB88-vdW against rev-vdW-DF2": {"on_each_member's_sign": {"agree": 3, "disagree": 0}, "on_each_pair's_order": {"agree": 2, "disagree": 0, "too_close_to_tell": 1}, "mean_difference": 8.33, "mean_absolute_difference_as_percent_of_the_mean_size": 1.6, "mean_absolute_difference_in_changes_between_members_as_percent_of_their_mean_size": 33.3}, "RPBE against rev-vdW-DF2": {"on_each_member's_sign": {"agree": 3, "disagree": 0}, "on_each_pair's_order": {"agree": 0, "disagree": 0, "too_close_to_tell": 3}, "mean_difference": -50.0, "mean_absolute_difference_as_percent_of_the_mean_size": 9.6, "mean_absolute_difference_in_changes_between_members_as_percent_of_their_mean_size": 100.0}}}, {"quantity": "the width of the film's window of self-limited growth up to 400 °C, in K (25 for each temperature in it)", "methods_and_checks": ["Our own mean-field simulations of thermal ALD on one face of the film, every 25 °C from 50 to 650 °C, with rate constants from plane-wave DFT: rev-vdW-DF2's structures and vibrations, and each functional's single points. Doses are 10 Pa of the precursor for 2 s and 100 Pa of each co-reactant for 10 s. optB88-vdW is close kin to rev-vdW-DF2, and RPBE has no dispersion, which can give a molecule a false barrier to landing. The model has only the film's own surface and buries free carbon only where a quantity says so, so it can miss the decomposition that ends a real window. It assumes that by-products never return, so that an uphill cycle can run, that a dose of Si or B limits itself, and that just one layer of a compound film can react in a cycle, and mixes freely. It also assumes that H and a co-reactant's own species don't crowd the precursor's, though in DFT's layers they do. Many windows rest on that, so a note gives rev-vdW-DF2's value with shared crowding where it differs. Each cycle has its own list of steps, whose choice can change a carbon-bearing precursor's growth hundreds of times, and decide whether there is any. A full layer can jam, since a step's products need their whole size in it, which can give a false lack of growth. Growth can be very sensitive to those sizes: making one residue 7% smaller cut one cycle's a hundredfold, and giving fragments that differ only in H their own sizes, in place of one, moved some onsets by over 200 K, in several functionals alike. Growth counts as the film's where it's near its composition, the precursor doesn't go on depositing with its residues, and no one foreign solid stays favoured, with over one atom a nm² of its foreign elements on the face, through all the doses (in unlimited growth, the precursor's) of the last cycle, or of most of the last ones where they swing. One usually is after some dose, so a real film may be impure. Growth doesn't count as self-limited where a longer dose of the precursor, or of a co-reactant with Al or Zn, was found to raise the deposit steeply, to several layers. All four functionals put every checked deposition from a halide, a carbonyl or RuO4 too far uphill, by about half of its enthalpy's mean size, so a lack of growth, or etching, may be false even where they agree. This model missed our pass mark against published processes (70% of each outcome right, and temperatures within 50 K, better than guessing their median and 75% in order). So did an earlier version, whose cases guided its changes. It ran at its own doses, on flat faces, and is fitted to no case, but wasn't built blind to any. Growth counted, self-limited or not, at any temperature that the paper tried, unless one foreign solid stayed favoured. The figures are rev-vdW-DF2's. Its new cases are too few for a pass. Of 6 processes that grew the metal, it grew it in 3, but all of those are just old cases with one more dose. In 6 that grew an oxide or a nitride, it grew no metal, but nothing else either. For 7 precursors, its temperatures of decomposition were a mean 219 K from the published ones (42% of the absolute temperature; +162 K with its sign), or 120 K (23%; +40 K) if their carbon can become graphite, against 85 K for guessing their median. Many of the published ones are only upper bounds, and one is disputed. On the old cases, which are no test of the changes, it grew the metal in 19 of the 24 that did (RPBE in 4, and rev-vdW-DF2 in 2 if every adsorbate crowds every other), and wrongly in 3 of the 11 that didn't. It was off by 78 K (16%; +58 K) in 18 lowest reported temperatures of growth, against 47 K for guessing, and by 267 K (50%; +255 K) in 8 of decomposition, or 126 K (24%; +37 K) with graphite, against 86 K. Temperatures outside 50 to 650 °C count as those ends, and without graphite 9 of the 15 precursors didn't decompose below 650 °C. Most of the processes that grew the metal burn the ligands of Ru, Rh or Ir, and none confirms the model's growth from a chloride, or of a silicide or an aluminide. The model also missed our pass mark on published processes for Co, Cu, Ni, Pt, W and four nitrides, with no silicide or aluminide among them. They were listed beforehand, but the model was then changed after runs on closely related cycles, and a few weren't calculated. In rev-vdW-DF2 it grew the metal in 13 of 15 that did (7 if every adsorbate crowds every other, and 4 in RPBE), though two of those were only a Cu precursor's own decomposition. The count stayed at 13 until more of nitrogen's steps were added, which made it 14, but that came after these results had been seen, so the gain is no test. It grew the metal in just 2 of 12 more that had been set aside as poorer tests. It grew a conducting nitride in 2 of 10 that did, and only from 450 °C. Of 28 that gave an oxide, another nitride or nothing, it wrongly grew the conductor in 11 (4 with that crowding), and nothing in 14. With O₂ or O₃ as the only co-reactant, all 12 processes of Co, Cu, Ni and W really gave oxides, but it gave the metal in 7. It was off by a mean 122 K (23% of the absolute temperature; +89 K with its sign) in 11 lowest reported temperatures of growth, most of all on the nitrides, against 79 K for guessing their median. In 11 temperatures of decomposition, many only bounds and none on Cu or Ni, it was off by 264 K (51%; +264 K), or 135 K (26%; +84 K) with graphite, against 66 K. Those figures count as 650 °C the 2 that didn't grow below that, and the 7 that didn't decompose (1 with graphite)."], "members": [{"member": "Ru(0001)", "note": "With shared crowding, 0 K. The precursor's own deposition leaves 0 K of rev-vdW-DF2's window if its carbon can also become graphite with no barrier. At 350 °C rev-vdW-DF2 favours solid C after Ru(dmbd)(CO)3, by 0.98 eV an atom; and RuO2 after H2O, by 0.19 eV an atom. The model keeps such atoms on top, for another dose to remove, so a real film may be less pure, or that solid. The precursor's carbon has no sink in the model's main runs, so any that stays shuts the face, and limits the growth by assumption. A lack of deposition by the precursor alone, or a window's upper end, is therefore no sign that it's stable. In the other limit, if its carbon can also become graphite with no barrier, which may be too easy, the precursor alone first goes on depositing at 275 °C in rev-vdW-DF2. Only bare C atoms and chains become graphite, so any other fragments can jam the face, and delay that by over 100 K.", "rev-vdW-DF2": 125.0, "r²SCAN+rVV10": 100.0, "optB88-vdW": 125.0, "RPBE": 50.0}, {"member": "Ru(10-11)", "note": "With shared crowding, 0 K. The precursor's own deposition leaves 0 K of rev-vdW-DF2's window if its carbon can also become graphite with no barrier. At 350 °C rev-vdW-DF2 favours solid C after Ru(dmbd)(CO)3, by 0.75 eV an atom; and RuO2 after H2O, by 0.14 eV an atom. The model keeps such atoms on top, for another dose to remove, so a real film may be less pure, or that solid. As the precursor lands, a ligand already lets go of much of its hold on the metal, so its binding includes that, and its first barriers aren't those of the whole molecule. Whether a search finds such a form is partly chance, and can make similar precursors' binding differ by over 2 eV. The precursor's carbon has no sink in the model's main runs, so any that stays shuts the face, and limits the growth by assumption. A lack of deposition by the precursor alone, or a window's upper end, is therefore no sign that it's stable. In the other limit, if its carbon can also become graphite with no barrier, which may be too easy, the precursor alone first goes on depositing at 275 °C in rev-vdW-DF2. Only bare C atoms and chains become graphite, so any other fragments can jam the face, and delay that by over 100 K.", "rev-vdW-DF2": 150.0, "r²SCAN+rVV10": 150.0, "optB88-vdW": 175.0, "RPBE": 75.0}, {"member": "Ru(10-15)", "note": "With shared crowding, 25 K. The precursor's own deposition leaves 0 K of rev-vdW-DF2's window if its carbon can also become graphite with no barrier. At 300 °C rev-vdW-DF2 favours solid C after Ru(dmbd)(CO)3, by 0.77 eV an atom; and RuO2 after H2O, by 0.13 eV an atom. The model keeps such atoms on top, for another dose to remove, so a real film may be less pure, or that solid. In the model all sites are alike, and each fragment and top has the best place that was found, so on this face every site can act as the step's edge, and the terraces have no paths of their own. As the precursor lands, a ligand already lets go of much of its hold on the metal, so its binding includes that, and its first barriers aren't those of the whole molecule. Whether a search finds such a form is partly chance, and can make similar precursors' binding differ by over 2 eV. The precursor's carbon has no sink in the model's main runs, so any that stays shuts the face, and limits the growth by assumption. A lack of deposition by the precursor alone, or a window's upper end, is therefore no sign that it's stable. In the other limit, if its carbon can also become graphite with no barrier, which may be too easy, the precursor alone first goes on depositing at 200 °C in rev-vdW-DF2. Only bare C atoms and chains become graphite, so any other fragments can jam the face, and delay that by over 100 K.", "rev-vdW-DF2": 225.0, "r²SCAN+rVV10": 200.0, "optB88-vdW": 225.0, "RPBE": 125.0}], "agreement": {"margin": 25.0, "all methods but RPBE": {"on_each_member's_sign": {"agree": 3, "disagree": 0}, "on_each_pair's_order": {"agree": 2, "disagree": 0, "too_close_to_tell": 1}}, "all methods": {"on_each_member's_sign": {"agree": 3, "disagree": 0}, "on_each_pair's_order": {"agree": 2, "disagree": 0, "too_close_to_tell": 1}}, "r²SCAN+rVV10 against rev-vdW-DF2": {"on_each_member's_sign": {"agree": 3, "disagree": 0}, "on_each_pair's_order": {"agree": 2, "disagree": 0, "too_close_to_tell": 1}, "mean_difference": -16.7, "mean_absolute_difference_as_percent_of_the_mean_size": 10.0, "mean_absolute_difference_in_changes_between_members_as_percent_of_their_mean_size": 25.0}, "optB88-vdW against rev-vdW-DF2": {"on_each_member's_sign": {"agree": 3, "disagree": 0}, "on_each_pair's_order": {"agree": 2, "disagree": 0, "too_close_to_tell": 1}, "mean_difference": 8.33, "mean_absolute_difference_as_percent_of_the_mean_size": 5.0, "mean_absolute_difference_in_changes_between_members_as_percent_of_their_mean_size": 25.0}, "RPBE against rev-vdW-DF2": {"on_each_member's_sign": {"agree": 3, "disagree": 0}, "on_each_pair's_order": {"agree": 2, "disagree": 0, "too_close_to_tell": 1}, "mean_difference": -83.3, "mean_absolute_difference_as_percent_of_the_mean_size": 50.0, "mean_absolute_difference_in_changes_between_members_as_percent_of_their_mean_size": 25.0}}}]}